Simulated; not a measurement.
{"material": "Cmc2₁ SrBi₂Ta₂O₉(110) on P6₃/mmc WS₂(0001)", "family": "junctions of semiconductors and insulators", "design": {"substrate": "WS2", "film": "SrBi2Ta2O9", "fit": 1}, "method": "One abrupt interface between two stoichiometric slabs in vacuum, at 0 K, with the film strained to the substrate. Indices are on the axes of each space group's standard setting. Each crystal was relaxed beforehand in r²SCAN+rVV10 in VASP. The learned potential PET-MAD ranked its faces and endings, and with D3 chose the arrangement, and but for magnetic metals and some other magnets set the film's thinning and inner displacements and each slab's far face, which DFT holds as they are. r²SCAN+rVV10 in our DFT code (PAW, 480 eV, dipole correction) relaxed up to 6 Å on each side of the interface, and the same atoms of each slab alone, for up to three pairs of endings. The values are those of the pair with the highest work of separation less the cost of its two cuts, which is the potential's less what the bare slabs gain in DFT. Band edges are those of the unstrained bulk crystals in HSE06, plus any spin–orbit shift from r²SCAN in VASP, lined up by the atoms' potentials in each slab's middle, and followed to the interface along any field there.", "check_against_measurements": {"summary": "The valence offsets were compared with published measurements on 103 pairs, whatever face was measured, and the conduction offsets on 40, many of them derived from measured gaps. They were 0.91 and 0.93 eV off (root mean square). Half of the valence offsets were within 0.38 eV, but 19 missed by over 1 eV, and the worst by 3.9 eV. Sorted afterwards, those with a face that is said to be made neutral by a partly filled plane, or with a warning of a field, did no better than predicting no change, and those with a gap of over 6 eV were about 1.2 eV off. The work and the dipole are unchecked. About a fifth of the library was added after this comparison: most of its magnets, ordered alloys and semimetals, every crystal of over 24 atoms, and those with Pr, Nd or a noble gas.", "properties": {"valence offset": {"bar": "missed, with a mean error in a change of 0.92 eV, against a bar of 0.35 and 1.76 for predicting no change", "least_change_taken_as_resolved": "0.95 eV"}, "conduction offset": {"bar": "missed, with a mean error in a change of 0.70 eV, against a bar of 0.35 and 1.42 for predicting no change", "least_change_taken_as_resolved": "0.95 eV"}}}, "known_limit": "Our DFT code often warns that a k-mesh, which is shifted off Γ, lacks the crystal's symmetry. For 107 bulk crystals with that warning, the HSE06 gaps were within 0.1 eV of VASP's. Its effect on the slabs is untested.", "warnings": ["Only those faces of SrBi₂Ta₂O₉ that have small cells were tried, so it may have one of lower energy.", "Nothing tests how far the two crystals would react in time, or whether this interface could be grown. Other faces, endings or oxygen contents can give very different values."], "caution": "Some of these results are doubtful; see the notes after them.", "substrate": {"formula": "WS2", "space_group": "P6_3/mmc", "lattice_lengths_A": [3.167, 3.167, 12.419], "face": "(0001)", "cells_in_the_ending": 1, "outer_planes_before_relaxing": "S, W at 1.6 Å", "on_the_relaxed_bare_face": "each element's outermost atom lies at a depth of 0.0 Å for S and 1.6 Å for W", "hse06_gap_eV": 1.5, "r2scan_rvv10_gap_without_spin_orbit_coupling_eV": 1.11, "spin_orbit_coupling_included": true, "bare_ionisation_energy_eV": 5.45, "bare_electron_affinity_eV": 3.95}, "film": {"formula": "SrBi2Ta2O9", "space_group": "Cmc2_1", "lattice_lengths_A": [24.755, 5.533, 5.518], "face": "(110)", "cells_in_the_ending": 1, "outer_planes_before_relaxing": "O, BiO at 1.0 Å, TaO₂ at 1.5 Å, SrO₂ at 1.9 Å (the cut goes through a plane of BiO₃, and leaves it partly filled, with O)", "on_the_relaxed_bare_face": "each element's outermost atom lies at a depth of 0.0 Å for O, 0.8 Å for Bi, 1.1 Å for Ta and 1.2 Å for Sr", "note": "The lattice lengths are the unstrained crystal's, and the bare levels the strained film's.", "hse06_gap_eV": 3.74, "r2scan_rvv10_gap_without_spin_orbit_coupling_eV": 2.9, "spin_orbit_coupling_included": true, "bare_ionisation_energy_eV": 7.31, "bare_electron_affinity_eV": 3.57}, "fit": "1 cell of SrBi₂Ta₂O₉(110) on 8 of WS₂(0001), with [001] along [1-100], in 69.5 Å² and 208 atoms; the film is strained by −0.1% and −0.6% in the plane and +0.4% along its normal", "values": {"valence_offset_eV": -1.68, "conduction_offset_eV": 0.55, "work_of_separation_J_per_m2": 0.32, "shortest_distance_across_A": 2.75, "interface_dipole_eV": 0.18, "alignment": "straddling (type I), with the lower conduction edge in WS₂ and the higher valence edge in WS₂"}, "standard_errors": {"work_of_separation_J_per_m2": 0.02, "valence_offset_eV": 0.1, "conduction_offset_eV": 0.1, "interface_dipole_eV": 0.13, "shortest_distance_across_A": 0.05}, "definitions": {"valence_offset_eV": "The film's valence edge less the substrate's.", "conduction_offset_eV": "The film's conduction edge less the substrate's.", "work_of_separation_J_per_m2": "The energy to part the interface into two relaxed slabs, with the film still strained.", "shortest_distance_across_A": "The shortest distance between an atom of the substrate and one of the film.", "interface_dipole_eV": "How far joining raises the film's levels against the substrate's, from where a common vacuum level puts them.", "standard_errors": "Rough allowances for tied endings, a field in a slab, charge in r²SCAN's bands or a semimetal's gap on the k-mesh. They aren't statistical, and leave out the method's own error."}, "search": ["the learned potential PET-MAD, with D3's dispersion, relaxed 48 placings of 3 pairs of endings, and has a work of separation of 0.38 J/m² for this one", "WS₂ ends, before relaxing and in one cell of its face, in S, W at 1.6 Å", "SrBi₂Ta₂O₉ ends, before relaxing and in one cell of its face, in O, BiO at 1.0 Å, TaO₂ at 1.5 Å, SrO₂ at 1.9 Å (the cut goes through a plane of BiO₃, and leaves it partly filled, with O)"], "other_endings": ["in the same DFT with SrBi₂Ta₂O₉ ending in BiO, O at 0.4 Å, O at 0.7 Å, Ta at 1.2 Å (the cut goes through a plane of BiO₃, and leaves it partly filled, with BiO), which ranks 0.00 J/m² behind: valence offset −1.47 eV, conduction offset +0.76 eV, dipole −0.09 eV and work of separation 0.29 J/m², with a bare ionisation energy of 6.83 eV for SrBi₂Ta₂O₉ and O–S nearest across (its joined cell's furthest atom, of O, moved 1.23 Å; less sure, for a rearranged joined cell and a rearranged bare slab)", "in the same DFT with SrBi₂Ta₂O₉ ending in O, BiO at 0.8 Å, TaO₂ at 1.3 Å, SrO₂ at 1.7 Å (the cut goes through a plane of BiO₂, and leaves it partly filled, with O), which ranks 0.01 J/m² behind: valence offset −1.50 eV, conduction offset +0.73 eV, dipole +0.21 eV and work of separation 0.32 J/m², with a bare ionisation energy of 7.16 eV for SrBi₂Ta₂O₉ and O–S nearest across (its joined cell's furthest atom, of S, moved 1.85 Å; less sure, for a rearranged joined cell and a rearranged bare slab)", "another pair of endings ties with the first, in this ranking or in the potential's alone, so its values could have come first"], "bonding": "shortest distance across 2.75 Å (O–S, the film's atom first); contacts within 1.17 times their covalent radii and 0.7 Å of both atoms' shortest: Sr–S 1.4 per nm² at 3.37 Å", "structure": {"cell_A": [[0.0, 5.486, 0.0], [-12.67, 0.0, 0.0], [0.0, 0.0, 60.48]], "symbols": "S W S S W S S W S S W S S W S S W S S W S S W S S W S S W S S W S S W S S W S S W S S W S S W S S W S S W S S W S S W S S W S S W S S W S S W S S W S S W S S W S S W S S W S S W S S W S S W S O O Bi O Ta O O Sr O Ta O O O Bi Bi O O O Ta O Sr O O Ta O O Bi O O Bi O O Ta O O Sr O Ta O O O Bi Bi O O O Ta O Sr O O Ta O O Bi O O Bi O O Ta O O Sr O Ta O O O Bi Bi O O O Ta O Sr O O Ta O O Bi O O Bi O O Ta O O Sr O Ta O O O Bi Bi O O O Ta O Sr O O Ta O Bi O O", "substrate_atoms": 96, "positions_from_the_learned_potential_A": [[-7.92, 0.91, 7.34], [-9.5, 1.83, 8.9], [-7.92, 0.91, 10.47], [-9.5, 1.83, 13.52], [-7.92, 0.91, 15.08], [-9.5, 1.83, 16.64], [-7.92, 0.91, 19.73], [-9.5, 1.83, 21.29], [-7.92, 0.91, 22.85], [-7.88, 2.72, 25.85], [-6.32, 1.8, 27.43], [-7.9, 2.72, 28.99], [-9.5, 3.66, 7.34], [-11.09, 4.57, 8.9], [-9.5, 3.66, 10.47], [-11.09, 4.57, 13.52], [-9.5, 3.66, 15.08], [-11.09, 4.57, 16.64], [-9.5, 3.66, 19.73], [-11.09, 4.57, 21.29], [-9.5, 3.66, 22.85], [-9.47, 5.47, 25.84], [-7.9, 4.54, 27.41], [-9.48, 5.46, 28.97], [-4.75, 0.91, 7.34], [-6.34, 1.83, 8.9], [-4.75, 0.91, 10.47], [-6.33, 1.83, 13.52], [-4.75, 0.91, 15.08], [-6.33, 1.83, 16.64], [-4.75, 0.91, 19.73], [-6.33, 1.83, 21.29], [-4.75, 0.91, 22.85], [-4.72, 2.71, 25.88], [-3.15, 1.81, 27.45], [-4.74, 2.72, 29.0], [-6.33, 3.66, 7.34], [-7.92, 4.57, 8.9], [-6.33, 3.66, 10.47], [-7.92, 4.57, 13.52], [-6.33, 3.66, 15.08], [-7.92, 4.57, 16.64], [-6.33, 3.66, 19.73], [-7.92, 4.57, 21.29], [-6.33, 3.66, 22.85], [-6.31, 5.46, 25.86], [-4.74, 4.54, 27.43], [-6.33, 5.46, 28.98], [-1.58, 0.91, 7.34], [-3.17, 1.83, 8.9], [-1.58, 0.91, 10.47], [-3.17, 1.83, 13.52], [-1.58, 0.91, 15.08], [-3.17, 1.83, 16.64], [-1.58, 0.91, 19.73], [-3.17, 1.83, 21.29], [-1.58, 0.91, 22.85], [-1.57, 2.72, 25.88], [-12.64, 1.81, 27.42], [-1.55, 2.73, 29.0], [-3.17, 3.66, 7.34], [-4.75, 4.57, 8.9], [-3.17, 3.66, 10.47], [-4.75, 4.57, 13.52], [-3.17, 3.66, 15.08], [-4.75, 4.57, 16.64], [-3.17, 3.66, 19.73], [-4.75, 4.57, 21.29], [-3.17, 3.66, 22.85], [-3.15, 5.47, 25.89], [-1.56, 4.55, 27.43], [-3.16, 5.46, 28.98], [-11.08, 0.91, 7.34], [-0.0, 1.83, 8.9], [-11.09, 0.91, 10.47], [-12.67, 1.83, 13.52], [-11.09, 0.91, 15.08], [-12.67, 1.83, 16.64], [-11.09, 0.91, 19.73], [-12.67, 1.83, 21.29], [-11.09, 0.91, 22.85], [-11.07, 2.71, 25.84], [-9.47, 1.81, 27.41], [-11.05, 2.73, 28.97], [-12.67, 3.66, 7.34], [-1.58, 4.57, 8.9], [-12.67, 3.66, 10.47], [-1.58, 4.57, 13.52], [-0.0, 3.66, 15.08], [-1.58, 4.57, 16.64], [-0.0, 3.66, 19.73], [-1.58, 4.57, 21.29], [-0.0, 3.66, 22.85], [-12.66, 5.47, 25.86], [-11.05, 4.55, 27.39], [-12.63, 5.46, 28.95], [-0.57, 3.51, 53.14], [-9.29, 3.51, 52.29], [-3.66, 2.02, 52.3], [-2.49, 0.01, 52.25], [-0.72, 4.91, 52.0], [-11.4, 5.37, 52.08], [-5.21, 3.43, 51.53], [-11.44, 2.33, 51.88], [-5.18, 0.79, 51.52], [-9.6, 4.85, 51.12], [-0.66, 3.83, 50.48], [-0.63, 1.08, 50.59], [-7.89, 5.23, 50.46], [-6.7, 2.06, 50.47], [-4.35, 4.77, 50.13], [-3.05, 2.39, 50.31], [-10.39, 3.76, 49.84], [-10.24, 1.05, 49.89], [-1.38, 2.31, 49.33], [-5.78, 3.54, 48.91], [-12.15, 5.13, 48.76], [-5.8, 0.79, 48.85], [-12.23, 2.39, 48.52], [-10.12, 2.29, 48.44], [-8.27, 2.53, 48.38], [-1.86, 3.8, 48.04], [-7.32, 4.74, 47.97], [-1.88, 1.06, 47.94], [-10.42, 3.83, 47.15], [-4.94, 1.99, 47.09], [-10.46, 1.08, 46.96], [-4.04, 5.11, 46.68], [-2.16, 5.08, 46.6], [-0.07, 5.13, 46.39], [-6.45, 3.5, 46.23], [-0.11, 2.29, 46.17], [-6.47, 0.76, 46.1], [-10.74, 5.05, 45.69], [-2.06, 3.65, 45.27], [-2.11, 0.9, 45.08], [-9.02, 5.18, 44.94], [-7.98, 2.0, 44.92], [-5.46, 4.72, 44.7], [-4.49, 2.39, 44.66], [-11.43, 3.69, 44.49], [-11.46, 0.94, 44.38], [-2.76, 2.34, 43.91], [-6.99, 3.53, 43.51], [-0.72, 5.03, 43.43], [-7.03, 0.79, 43.37], [-0.78, 2.38, 43.21], [-11.33, 2.31, 43.0], [-9.47, 2.43, 42.94], [-3.05, 3.87, 42.69], [-8.51, 4.74, 42.52], [-3.11, 1.13, 42.42], [-11.62, 3.83, 41.73], [-6.15, 1.99, 41.67], [-11.67, 1.08, 41.54], [-5.24, 5.11, 41.26], [-3.37, 5.08, 41.18], [-1.27, 5.13, 40.97], [-7.65, 3.5, 40.81], [-1.31, 2.29, 40.75], [-7.68, 0.76, 40.68], [-11.94, 5.05, 40.27], [-3.27, 3.65, 39.85], [-3.31, 0.9, 39.66], [-10.23, 5.18, 39.52], [-9.18, 2.0, 39.5], [-6.66, 4.72, 39.28], [-5.69, 2.39, 39.24], [-12.63, 3.69, 39.07], [-12.66, 0.94, 38.95], [-3.97, 2.34, 38.49], [-8.2, 3.53, 38.09], [-1.92, 5.03, 38.01], [-8.23, 0.79, 37.95], [-1.99, 2.38, 37.79], [-12.54, 2.31, 37.58], [-10.67, 2.43, 37.51], [-4.26, 3.87, 37.26], [-9.71, 4.74, 37.09], [-4.32, 1.13, 37.0], [-0.22, 3.7, 36.17], [-7.34, 2.0, 36.19], [-0.15, 0.94, 36.25], [-6.41, 5.29, 35.78], [-4.57, 5.05, 35.74], [-2.49, 5.13, 35.66], [-8.88, 3.55, 35.32], [-2.56, 2.41, 35.43], [-8.89, 0.81, 35.27], [-0.63, 5.04, 34.84], [-4.48, 3.78, 34.29], [-4.27, 0.98, 34.29], [-11.61, 5.1, 33.94], [-10.32, 2.08, 34.05], [-8.0, 4.86, 33.71], [-6.79, 2.4, 33.77], [-1.43, 3.91, 33.53], [-1.23, 1.21, 33.82], [-5.09, 2.09, 33.07], [-9.48, 3.55, 32.65], [-3.31, 5.04, 32.2], [-9.47, 0.72, 32.66], [-3.27, 2.58, 32.12], [-1.27, 2.19, 32.23], [-12.17, 2.75, 31.97], [-11.03, 4.78, 31.89], [-5.42, 0.82, 31.83], [-1.35, 0.66, 31.25]], "relaxed_positions_A": [[-7.92, 0.91, 7.34], [-9.5, 1.83, 8.9], [-7.92, 0.91, 10.47], [-9.5, 1.83, 13.52], [-7.92, 0.91, 15.08], [-9.5, 1.83, 16.64], [-7.92, 0.91, 19.73], [-9.5, 1.83, 21.29], [-7.92, 0.91, 22.85], [-7.88, 2.73, 25.95], [-6.31, 1.81, 27.53], [-7.9, 2.73, 29.08], [-9.5, 3.66, 7.34], [-11.09, 4.57, 8.9], [-9.5, 3.66, 10.47], [-11.09, 4.57, 13.52], [-9.5, 3.66, 15.08], [-11.09, 4.57, 16.64], [-9.5, 3.66, 19.73], [-11.09, 4.57, 21.29], [-9.5, 3.66, 22.85], [-9.47, 5.48, 25.94], [-7.89, 4.55, 27.51], [-9.47, 5.48, 29.06], [-4.75, 0.91, 7.34], [-6.34, 1.83, 8.9], [-4.75, 0.91, 10.47], [-6.33, 1.83, 13.52], [-4.75, 0.91, 15.08], [-6.33, 1.83, 16.64], [-4.75, 0.91, 19.73], [-6.33, 1.83, 21.29], [-4.75, 0.91, 22.85], [-4.72, 2.73, 25.98], [-3.15, 1.82, 27.56], [-4.75, 2.74, 29.11], [-6.33, 3.66, 7.34], [-7.92, 4.57, 8.9], [-6.33, 3.66, 10.47], [-7.92, 4.57, 13.52], [-6.33, 3.66, 15.08], [-7.92, 4.57, 16.64], [-6.33, 3.66, 19.73], [-7.92, 4.57, 21.29], [-6.33, 3.66, 22.85], [-6.31, 5.48, 25.96], [-4.74, 4.56, 27.53], [-6.33, 5.47, 29.09], [-1.58, 0.91, 7.34], [-3.17, 1.83, 8.9], [-1.58, 0.91, 10.47], [-3.17, 1.83, 13.52], [-1.58, 0.91, 15.08], [-3.17, 1.83, 16.64], [-1.58, 0.91, 19.73], [-3.17, 1.83, 21.29], [-1.58, 0.91, 22.85], [-1.57, 2.73, 25.98], [-12.64, 1.82, 27.52], [-1.55, 2.75, 29.1], [-3.17, 3.66, 7.34], [-4.75, 4.57, 8.9], [-3.17, 3.66, 10.47], [-4.75, 4.57, 13.52], [-3.17, 3.66, 15.08], [-4.75, 4.57, 16.64], [-3.17, 3.66, 19.73], [-4.75, 4.57, 21.29], [-3.17, 3.66, 22.85], [-3.15, 5.49, 25.98], [-1.56, 4.57, 27.53], [-3.16, 5.46, 29.09], [-11.08, 0.91, 7.34], [-0.0, 1.83, 8.9], [-11.09, 0.91, 10.47], [-12.67, 1.83, 13.52], [-11.09, 0.91, 15.08], [-12.67, 1.83, 16.64], [-11.09, 0.91, 19.73], [-12.67, 1.83, 21.29], [-11.09, 0.91, 22.85], [-11.07, 2.73, 25.94], [-9.47, 1.82, 27.5], [-11.05, 2.74, 29.06], [-12.67, 3.66, 7.34], [-1.58, 4.57, 8.9], [-12.67, 3.66, 10.47], [-1.58, 4.57, 13.52], [0.0, 3.66, 15.08], [-1.58, 4.57, 16.64], [0.0, 3.66, 19.73], [-1.58, 4.57, 21.29], [0.0, 3.66, 22.85], [-12.66, 5.48, 25.95], [-11.06, 4.56, 27.49], [-12.62, 5.47, 29.05], [-0.57, 3.51, 53.24], [-9.29, 3.5, 52.39], [-3.66, 2.02, 52.4], [-2.49, 0.01, 52.35], [-0.72, 4.91, 52.1], [-11.4, 5.37, 52.18], [-5.21, 3.43, 51.63], [-11.44, 2.32, 51.98], [-5.18, 0.78, 51.62], [-9.6, 4.85, 51.22], [-0.66, 3.83, 50.58], [-0.63, 1.08, 50.69], [-7.89, 5.22, 50.56], [-6.7, 2.05, 50.57], [-4.35, 4.77, 50.23], [-3.05, 2.38, 50.4], [-10.39, 3.76, 49.94], [-10.24, 1.05, 49.99], [-1.38, 2.3, 49.43], [-5.78, 3.54, 49.01], [-12.15, 5.12, 48.86], [-5.8, 0.79, 48.95], [-12.23, 2.38, 48.62], [-10.12, 2.28, 48.54], [-8.27, 2.52, 48.48], [-1.86, 3.8, 48.14], [-7.32, 4.73, 48.07], [-1.88, 1.06, 48.04], [-10.42, 3.82, 47.25], [-4.94, 1.98, 47.19], [-10.46, 1.08, 47.06], [-4.04, 5.11, 46.78], [-2.16, 5.08, 46.7], [-0.07, 5.12, 46.49], [-6.45, 3.5, 46.33], [-0.11, 2.29, 46.27], [-6.47, 0.75, 46.2], [-10.74, 5.05, 45.79], [-2.06, 3.64, 45.37], [-2.11, 0.9, 45.18], [-9.02, 5.18, 45.04], [-7.98, 1.99, 45.02], [-5.46, 4.71, 44.8], [-4.49, 2.39, 44.76], [-11.43, 3.68, 44.59], [-11.46, 0.94, 44.48], [-2.76, 2.33, 44.01], [-6.99, 3.52, 43.61], [-0.72, 5.03, 43.53], [-7.03, 0.78, 43.47], [-0.78, 2.38, 43.31], [-11.33, 2.3, 43.1], [-9.47, 2.43, 43.03], [-3.05, 3.87, 42.78], [-8.51, 4.74, 42.62], [-3.11, 1.12, 42.52], [-11.62, 3.82, 41.82], [-6.15, 1.98, 41.77], [-11.67, 1.08, 41.64], [-5.24, 5.11, 41.36], [-3.37, 5.08, 41.28], [-1.27, 5.12, 41.07], [-7.65, 3.5, 40.91], [-1.31, 2.29, 40.84], [-7.68, 0.75, 40.78], [-11.94, 5.05, 40.37], [-3.27, 3.64, 39.95], [-3.31, 0.9, 39.76], [-10.23, 5.18, 39.62], [-9.18, 1.99, 39.6], [-6.66, 4.71, 39.38], [-5.69, 2.39, 39.34], [-12.63, 3.68, 39.17], [-12.66, 0.94, 39.05], [-3.97, 2.33, 38.59], [-8.2, 3.52, 38.18], [-1.92, 5.03, 38.11], [-8.23, 0.78, 38.05], [-1.99, 2.38, 37.89], [-12.54, 2.3, 37.68], [-10.67, 2.43, 37.61], [-4.26, 3.87, 37.36], [-9.71, 4.74, 37.19], [-4.32, 1.12, 37.1], [-0.2, 3.73, 36.3], [-7.37, 2.0, 36.32], [-0.16, 0.97, 36.31], [-6.44, 5.27, 35.89], [-4.59, 5.04, 35.84], [-2.49, 5.13, 35.75], [-8.87, 3.55, 35.43], [-2.57, 2.39, 35.53], [-8.9, 0.82, 35.36], [-0.64, 5.04, 34.95], [-4.48, 3.77, 34.4], [-4.32, 0.99, 34.41], [-11.63, 5.11, 34.03], [-10.33, 2.06, 34.16], [-7.99, 4.83, 33.81], [-6.81, 2.46, 33.78], [-1.4, 3.84, 33.67], [-1.31, 1.15, 33.87], [-5.11, 2.1, 33.14], [-9.5, 3.55, 32.76], [-3.27, 5.04, 32.43], [-9.49, 0.72, 32.75], [-3.28, 2.6, 32.19], [-1.29, 2.17, 32.31], [-12.19, 2.74, 32.06], [-11.04, 4.78, 32.01], [-5.4, 0.76, 31.95], [-1.37, 0.64, 31.32]], "largest_force_eV_per_A": 0.044}, "notes_on_the_results": {"warnings": ["SrBi₂Ta₂O₉'s bare levels, and so the dipole, are those of its partly filled plane, and may be far from a real surface's. So may the line-up, where the crystals hardly bond.", "The joined cell has rearranged, moving an atom of S in WS₂ by 1.9 Å, and another search could end elsewhere.", "Alone, the slab of WS₂ has rearranged, moving an atom of S by 1.8 Å, much as in the joined cell. Its bare levels are that slab's, and the work is measured against it."]}, "run_times": ["structure search with the learned potential PET-MAD and D3 (208 atoms): 1,065 s on 16 vCPUs (AMD EPYC).", "r²SCAN+rVV10 potentials and edges of a bulk crystal in our DFT code, 2 runs (6 to 28 atoms): 7 to 16 s each on 16 vCPUs (AMD EPYC).", "HSE06 band edges of a bulk crystal in our DFT code (6 atoms): 10 s on 16 vCPUs (AMD EPYC).", "HSE06 band edges of a bulk crystal in our DFT code (28 atoms): 33 s on 60 vCPUs (AMD EPYC).", "r²SCAN+rVV10 relaxation of a slab in our DFT code, 7 runs (96 to 208 atoms): 107 to 1,911 s each on 16 vCPUs (AMD EPYC).", "r²SCAN+rVV10 single point of a slab in our DFT code, 7 runs (96 to 208 atoms): 48 to 402 s each on 16 vCPUs (AMD EPYC, Intel Xeon)."]}